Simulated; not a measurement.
{"material": "Pmc2₁ AlInN₂(110) [wurtzite (10-10)] on P-42₁m BaS₃(101)", "family": "junctions of semiconductors and insulators", "design": {"substrate": "BaS3", "film": "AlInN2", "fit": 1}, "method": "One abrupt interface between two stoichiometric slabs in vacuum, at 0 K, with the film strained to the substrate. Indices are on the axes of each space group's standard setting. Each crystal was relaxed beforehand in r²SCAN+rVV10 in VASP. The learned potential PET-MAD ranked its faces and endings, and with D3 chose the arrangement, and but for magnetic metals and some other magnets set the film's thinning and inner displacements and each slab's far face, which DFT holds as they are. r²SCAN+rVV10 in our DFT code (PAW, 480 eV, dipole correction) relaxed up to 6 Å on each side of the interface, and the same atoms of each slab alone, for up to three pairs of endings. The values are those of the pair with the highest work of separation less the cost of its two cuts, which is the potential's less what the bare slabs gain in DFT. Band edges are those of the unstrained bulk crystals in HSE06, plus any spin–orbit shift from r²SCAN in VASP, lined up by the atoms' potentials in each slab's middle, and followed to the interface along any field there.", "check_against_measurements": {"summary": "The valence offsets were compared with published measurements on 103 pairs, whatever face was measured, and the conduction offsets on 40, many of them derived from measured gaps. They were 0.91 and 0.93 eV off (root mean square). Half of the valence offsets were within 0.38 eV, but 19 missed by over 1 eV, and the worst by 3.9 eV. Sorted afterwards, those with a face that is said to be made neutral by a partly filled plane, or with a warning of a field, did no better than predicting no change, and those with a gap of over 6 eV were about 1.2 eV off. The work and the dipole are unchecked. About a fifth of the library was added after this comparison: most of its magnets, ordered alloys and semimetals, every crystal of over 24 atoms, and those with Pr, Nd or a noble gas.", "properties": {"valence offset": {"bar": "missed, with a mean error in a change of 0.92 eV, against a bar of 0.35 and 1.76 for predicting no change", "least_change_taken_as_resolved": "0.95 eV"}, "conduction offset": {"bar": "missed, with a mean error in a change of 0.70 eV, against a bar of 0.35 and 1.42 for predicting no change", "least_change_taken_as_resolved": "0.95 eV"}}}, "warnings": ["AlInN₂ is a small ordered cell, which stands for a crystal whose mixed atoms are usually disordered. Its gap and band edges may differ from a random one's by a few tenths of an eV.", "Nothing tests how far the two crystals would react in time, or whether this interface could be grown. Other faces, endings or oxygen contents can give very different values."], "caution": "Some of these results are doubtful; see the notes after them.", "substrate": {"formula": "BaS3", "space_group": "P-42_1m", "lattice_lengths_A": [6.869, 6.869, 4.164], "face": "(101)", "cells_in_the_ending": 1, "outer_planes_before_relaxing": "S, Ba at 0.6 Å, S₂ at 1.3 Å, S₂ at 1.6 Å", "on_the_relaxed_bare_face": "each element's outermost atom lies at a depth of 0.0 Å for S and 0.8 Å for Ba", "hse06_gap_eV": 2.45, "r2scan_rvv10_gap_without_spin_orbit_coupling_eV": 1.77, "spin_orbit_coupling_included": true, "bare_ionisation_energy_eV": 5.06, "bare_electron_affinity_eV": 2.61}, "film": {"formula": "AlInN2", "space_group": "Pmc2_1", "lattice_lengths_A": [3.288, 5.762, 5.368], "face": "(110)", "cells_in_the_ending": 1, "outer_planes_before_relaxing": "AlInN₂, AlInN₂ at 1.0 Å, AlInN₂ at 2.9 Å", "on_the_relaxed_bare_face": "each element's outermost atom lies at a depth of 0.0 Å for N, 0.1 Å for In and 0.3 Å for Al", "note": "The lattice lengths are the unstrained crystal's, and the bare levels the strained film's.", "hse06_gap_eV": 2.51, "r2scan_rvv10_gap_without_spin_orbit_coupling_eV": 1.75, "spin_orbit_coupling_included": true, "bare_ionisation_energy_eV": 6.07, "bare_electron_affinity_eV": 3.55}, "fit": "3 cells of AlInN₂(110) on 2 of BaS₃(101), with [1-10] along [010], in 110.3 Å² and 264 atoms; the film is strained by +3.5% and −0.2% in the plane and −1.3% along its normal", "values": {"valence_offset_eV": -0.09, "conduction_offset_eV": -0.03, "work_of_separation_J_per_m2": 0.86, "shortest_distance_across_A": 1.83, "interface_dipole_eV": 0.92, "alignment": "between types I and II, as the two conduction edges are nearly level"}, "standard_errors": {}, "definitions": {"valence_offset_eV": "The film's valence edge less the substrate's.", "conduction_offset_eV": "The film's conduction edge less the substrate's.", "work_of_separation_J_per_m2": "The energy to part the interface into two relaxed slabs, with the film still strained.", "shortest_distance_across_A": "The shortest distance between an atom of the substrate and one of the film.", "interface_dipole_eV": "How far joining raises the film's levels against the substrate's, from where a common vacuum level puts them."}, "search": ["the learned potential PET-MAD, with D3's dispersion, relaxed 32 placings, and has a work of separation of 0.86 J/m² for this one", "BaS₃ ends, before relaxing and in one cell of its face, in S, Ba at 0.6 Å, S₂ at 1.3 Å, S₂ at 1.6 Å", "AlInN₂ ends, before relaxing and in one cell of its face, in AlInN₂, AlInN₂ at 1.0 Å, AlInN₂ at 2.9 Å", "AlInN₂'s indices are on its ordered cell's axes, and its (110) is the (10-10) face of its parent wurtzite"], "other_endings": [], "bonding": "shortest distance across 1.83 Å (N–S, the film's atom first); contacts within 1.17 times their covalent radii and 0.7 Å of both atoms' shortest: N–S 0.9 per nm² at 1.83 Å, Al–S 2.7 per nm² at 2.22–2.47 Å, In–S 0.9 per nm² at 2.57 Å, N–Ba 3.6 per nm² at 2.80–3.23 Å, Al–Ba 1.8 per nm² at 3.36–3.39 Å, In–Ba 0.9 per nm² at 3.60 Å", "structure": {"cell_A": [[6.869, 0.0, 0.0], [0.0, 16.065, 0.0], [0.0, 0.0, 53.76]], "symbols": "S Ba S S S S Ba S S Ba S S S S Ba S S Ba S S S S Ba S S Ba S S S S Ba S S Ba S S S S Ba S S Ba S S S S Ba S S Ba S S S S Ba S S Ba S S S S Ba S S Ba S S S S Ba S S Ba S S S S Ba S S Ba S S S S Ba S S Ba S S S S Ba S N In Al N N Al In N N In Al N N Al In N N In Al N N Al In N N In Al N N Al In N N In Al N N Al In N N In Al N N Al In N N In Al N N Al In N N In Al N N Al In N N In Al N N Al In N N In Al N N Al In N N In Al N N Al In N N In Al N N Al In N N In Al N N Al In N N In Al N N Al In N N In Al N N Al In N N In Al N N Al In N N In Al N N Al In N N In Al N N Al In N N In Al N N Al In N N In Al N N Al In N N In Al N N Al In N", "substrate_atoms": 96, "positions_from_the_learned_potential_A": [[4.63, 2.55, 6.68], [3.44, 7.82, 7.51], [2.29, 4.75, 7.94], [0.06, 7.42, 7.98], [3.5, 3.09, 8.32], [5.66, 5.82, 8.26], [6.81, 2.9, 9.0], [1.19, 7.95, 9.64], [4.67, 0.55, 10.33], [3.42, 5.65, 10.86], [2.19, 2.69, 11.56], [6.86, 5.26, 11.59], [3.41, 1.05, 11.91], [5.64, 3.61, 11.91], [0.0, 0.6, 12.63], [1.23, 5.72, 13.19], [4.67, 6.45, 13.86], [3.43, 3.54, 14.41], [2.2, 0.53, 15.13], [0.0, 3.09, 15.15], [3.43, 6.92, 15.46], [5.64, 1.46, 15.48], [0.0, 6.48, 16.2], [1.23, 3.56, 16.75], [4.67, 4.29, 17.42], [3.43, 1.38, 17.98], [2.2, 6.4, 18.7], [0.0, 0.93, 18.71], [3.43, 4.76, 19.02], [5.64, 7.33, 19.04], [0.0, 4.32, 19.76], [1.23, 1.4, 20.31], [4.67, 2.14, 20.98], [3.43, 7.25, 21.54], [2.19, 4.24, 22.25], [0.04, 6.89, 22.3], [3.41, 2.58, 22.57], [5.64, 5.26, 22.47], [0.02, 2.1, 23.27], [1.28, 7.24, 23.95], [4.7, 7.96, 24.9], [3.52, 4.88, 25.05], [2.19, 2.1, 25.68], [6.52, 4.26, 25.53], [3.4, 0.47, 26.1], [5.44, 2.99, 26.77], [0.14, 0.26, 26.99], [1.95, 4.79, 27.87], [4.63, 10.58, 6.68], [3.44, 15.86, 7.51], [2.29, 12.78, 7.94], [0.06, 15.45, 7.98], [3.5, 11.13, 8.32], [5.66, 13.85, 8.26], [6.81, 10.93, 9.0], [1.19, 15.99, 9.64], [4.67, 8.59, 10.33], [3.42, 13.69, 10.86], [2.19, 10.72, 11.56], [6.86, 13.3, 11.59], [3.41, 9.08, 11.91], [5.64, 11.65, 11.91], [0.0, 8.63, 12.63], [1.23, 13.75, 13.19], [4.67, 14.48, 13.86], [3.43, 11.57, 14.41], [2.2, 8.56, 15.13], [0.0, 11.12, 15.15], [3.43, 14.96, 15.46], [5.64, 9.49, 15.48], [0.0, 14.51, 16.2], [1.23, 11.59, 16.75], [4.67, 12.33, 17.42], [3.43, 9.41, 17.98], [2.2, 14.43, 18.7], [0.0, 8.96, 18.71], [3.43, 12.8, 19.02], [5.64, 15.36, 19.04], [0.0, 12.35, 19.76], [1.23, 9.44, 20.31], [4.67, 10.17, 20.98], [3.43, 15.29, 21.54], [2.17, 12.19, 22.39], [0.04, 14.81, 22.26], [3.45, 10.57, 22.62], [5.67, 13.16, 22.58], [6.78, 10.1, 23.39], [1.26, 15.25, 23.88], [4.72, 16.06, 24.56], [3.61, 13.17, 24.99], [2.35, 9.2, 27.15], [6.4, 13.1, 26.95], [3.78, 7.73, 26.72], [5.84, 11.23, 26.36], [0.01, 6.96, 27.02], [1.55, 13.38, 27.32], [0.0, 8.4, 47.0], [0.08, 6.35, 47.02], [3.6, 6.39, 46.8], [3.75, 8.13, 47.08], [5.13, 5.46, 46.39], [5.23, 3.56, 46.29], [1.95, 3.55, 46.36], [1.97, 5.73, 46.19], [5.16, 8.47, 44.37], [5.27, 6.28, 44.31], [1.9, 6.3, 44.31], [2.04, 8.18, 44.28], [3.43, 5.51, 43.55], [3.54, 3.61, 43.45], [0.22, 3.57, 43.46], [0.29, 5.77, 43.4], [3.48, 8.49, 41.59], [3.56, 6.29, 41.56], [0.22, 6.29, 41.54], [0.34, 8.18, 41.45], [1.75, 5.52, 40.73], [1.86, 3.63, 40.64], [5.38, 3.59, 40.61], [5.46, 5.78, 40.58], [1.79, 8.49, 38.77], [1.88, 6.29, 38.74], [5.4, 6.29, 38.72], [5.53, 8.18, 38.63], [0.06, 5.52, 37.91], [0.17, 3.63, 37.82], [3.69, 3.59, 37.8], [3.77, 5.78, 37.76], [0.11, 8.49, 35.96], [0.19, 6.29, 35.92], [3.71, 6.29, 35.9], [3.84, 8.18, 35.81], [5.24, 5.52, 35.09], [5.36, 3.63, 35.0], [2.0, 3.59, 34.98], [2.08, 5.78, 34.94], [5.29, 8.45, 33.12], [5.36, 6.26, 33.09], [2.04, 6.27, 33.08], [2.13, 8.16, 32.98], [3.55, 5.49, 32.22], [3.7, 3.6, 32.18], [0.28, 3.57, 32.18], [0.43, 5.77, 32.15], [3.6, 8.43, 30.34], [3.8, 6.27, 30.21], [0.32, 6.27, 30.32], [0.43, 8.14, 30.03], [1.9, 5.47, 29.55], [2.02, 3.53, 29.7], [5.52, 3.64, 29.22], [5.68, 5.74, 29.38], [0.0, 13.76, 47.0], [0.08, 11.71, 47.02], [3.6, 11.74, 46.8], [3.75, 13.48, 47.08], [5.13, 10.81, 46.39], [5.23, 8.91, 46.29], [1.95, 8.9, 46.36], [1.97, 11.08, 46.19], [5.16, 13.82, 44.37], [5.27, 11.64, 44.31], [1.9, 11.66, 44.31], [2.04, 13.53, 44.28], [3.43, 10.86, 43.55], [3.54, 8.97, 43.45], [0.22, 8.93, 43.46], [0.29, 11.13, 43.4], [3.48, 13.84, 41.59], [3.56, 11.65, 41.56], [0.22, 11.64, 41.54], [0.34, 13.53, 41.45], [1.75, 10.88, 40.73], [1.86, 8.99, 40.64], [5.38, 8.94, 40.61], [5.46, 11.13, 40.58], [1.79, 13.84, 38.77], [1.88, 11.65, 38.74], [5.4, 11.64, 38.72], [5.53, 13.53, 38.63], [0.06, 10.88, 37.91], [0.17, 8.99, 37.82], [3.69, 8.94, 37.8], [3.77, 11.13, 37.76], [0.11, 13.84, 35.96], [0.19, 11.65, 35.92], [3.71, 11.64, 35.9], [3.84, 13.53, 35.81], [5.24, 10.88, 35.09], [5.36, 8.99, 35.0], [2.0, 8.94, 34.98], [2.08, 11.13, 34.94], [5.25, 13.83, 33.14], [5.33, 11.63, 33.08], [2.02, 11.65, 33.12], [2.13, 13.54, 33.0], [3.5, 10.85, 32.31], [3.66, 8.98, 32.21], [0.32, 8.97, 32.17], [0.39, 11.14, 32.27], [3.53, 13.8, 30.33], [3.53, 11.62, 30.26], [0.31, 11.65, 30.4], [0.42, 13.52, 30.3], [1.73, 10.83, 29.62], [2.01, 9.07, 29.52], [5.45, 9.18, 29.5], [5.51, 11.21, 29.73], [0.0, 3.05, 47.0], [0.08, 1.0, 47.02], [3.6, 1.03, 46.8], [3.75, 2.77, 47.08], [5.13, 0.1, 46.39], [5.23, 14.27, 46.29], [1.95, 14.26, 46.36], [1.97, 0.37, 46.19], [5.16, 3.11, 44.37], [5.27, 0.93, 44.31], [1.9, 0.95, 44.31], [2.04, 2.82, 44.28], [3.43, 0.15, 43.55], [3.54, 14.32, 43.45], [0.22, 14.28, 43.46], [0.29, 0.42, 43.4], [3.48, 3.13, 41.59], [3.56, 0.94, 41.56], [0.22, 0.93, 41.54], [0.34, 2.82, 41.45], [1.75, 0.17, 40.73], [1.86, 14.34, 40.64], [5.38, 14.3, 40.61], [5.46, 0.42, 40.58], [1.79, 3.13, 38.77], [1.88, 0.94, 38.74], [5.4, 0.93, 38.72], [5.53, 2.82, 38.63], [0.06, 0.17, 37.91], [0.17, 14.34, 37.82], [3.69, 14.3, 37.8], [3.77, 0.42, 37.76], [0.11, 3.13, 35.96], [0.19, 0.94, 35.92], [3.71, 0.93, 35.9], [3.84, 2.82, 35.81], [5.24, 0.17, 35.09], [5.36, 14.34, 35.0], [2.0, 14.3, 34.98], [2.08, 0.42, 34.94], [5.28, 3.11, 33.15], [5.33, 0.91, 33.07], [2.03, 0.94, 33.08], [2.15, 2.84, 32.98], [3.52, 0.16, 32.21], [3.64, 14.35, 32.2], [0.29, 14.34, 32.26], [0.4, 0.44, 32.19], [3.68, 3.01, 30.32], [3.66, 0.8, 30.1], [0.33, 0.85, 30.3], [0.42, 2.76, 30.17], [1.77, 0.1, 29.36], [1.9, 14.36, 29.56], [5.46, 14.16, 29.46], [5.62, 0.23, 29.42]], "relaxed_positions_A": [[4.63, 2.55, 6.68], [3.44, 7.82, 7.51], [2.29, 4.75, 7.94], [0.06, 7.42, 7.98], [3.5, 3.09, 8.32], [5.66, 5.82, 8.26], [6.81, 2.9, 9.0], [1.19, 7.95, 9.64], [4.67, 0.55, 10.33], [3.42, 5.65, 10.86], [2.19, 2.69, 11.56], [6.86, 5.26, 11.59], [3.41, 1.05, 11.91], [5.64, 3.61, 11.91], [0.0, 0.6, 12.63], [1.23, 5.72, 13.19], [4.67, 6.45, 13.86], [3.43, 3.54, 14.41], [2.2, 0.53, 15.13], [0.0, 3.09, 15.15], [3.43, 6.92, 15.46], [5.64, 1.46, 15.48], [0.0, 6.48, 16.2], [1.23, 3.56, 16.75], [4.67, 4.29, 17.42], [3.43, 1.38, 17.98], [2.2, 6.4, 18.7], [0.0, 0.93, 18.71], [3.43, 4.76, 19.02], [5.64, 7.33, 19.04], [0.0, 4.32, 19.76], [1.23, 1.4, 20.31], [4.67, 2.14, 20.98], [3.43, 7.25, 21.54], [2.2, 4.23, 22.26], [0.04, 6.88, 22.28], [3.42, 2.58, 22.58], [5.63, 5.26, 22.45], [-0.01, 2.1, 23.3], [1.28, 7.24, 23.93], [4.7, 7.98, 24.85], [3.52, 4.89, 25.07], [2.19, 2.1, 25.69], [6.54, 4.33, 25.48], [3.44, 0.5, 26.12], [5.49, 3.0, 26.7], [0.15, 0.24, 27.0], [1.88, 4.78, 27.83], [4.63, 10.58, 6.68], [3.44, 15.86, 7.51], [2.29, 12.78, 7.94], [0.06, 15.45, 7.98], [3.5, 11.13, 8.32], [5.66, 13.85, 8.26], [6.81, 10.93, 9.0], [1.19, 15.99, 9.64], [4.67, 8.59, 10.33], [3.42, 13.69, 10.86], [2.19, 10.72, 11.56], [6.86, 13.3, 11.59], [3.41, 9.08, 11.91], [5.64, 11.65, 11.91], [0.0, 8.63, 12.63], [1.23, 13.75, 13.19], [4.67, 14.48, 13.86], [3.43, 11.57, 14.41], [2.2, 8.56, 15.13], [0.0, 11.12, 15.15], [3.43, 14.96, 15.46], [5.64, 9.49, 15.48], [0.0, 14.51, 16.2], [1.23, 11.59, 16.75], [4.67, 12.33, 17.42], [3.43, 9.41, 17.98], [2.2, 14.43, 18.7], [0.0, 8.96, 18.71], [3.43, 12.8, 19.02], [5.64, 15.36, 19.04], [0.0, 12.35, 19.76], [1.23, 9.44, 20.31], [4.67, 10.17, 20.98], [3.43, 15.29, 21.54], [2.18, 12.2, 22.39], [0.04, 14.82, 22.25], [3.45, 10.58, 22.62], [5.67, 13.17, 22.56], [6.8, 10.1, 23.38], [1.25, 15.25, 23.87], [4.7, 16.04, 24.55], [3.63, 13.15, 25.01], [2.38, 9.24, 27.16], [6.38, 13.05, 26.96], [3.76, 7.73, 26.67], [5.86, 11.16, 26.35], [0.0, 7.01, 27.02], [1.55, 13.39, 27.31], [0.0, 8.4, 47.0], [0.08, 6.35, 47.02], [3.59, 6.39, 46.8], [3.75, 8.13, 47.08], [5.13, 5.46, 46.39], [5.22, 3.56, 46.29], [1.95, 3.55, 46.36], [1.97, 5.73, 46.2], [5.16, 8.47, 44.37], [5.27, 6.28, 44.31], [1.9, 6.3, 44.31], [2.04, 8.18, 44.28], [3.43, 5.51, 43.55], [3.54, 3.61, 43.45], [0.22, 3.57, 43.46], [0.29, 5.77, 43.4], [3.48, 8.49, 41.59], [3.56, 6.3, 41.56], [0.22, 6.29, 41.54], [0.34, 8.18, 41.45], [1.75, 5.52, 40.73], [1.86, 3.64, 40.64], [5.38, 3.59, 40.62], [5.46, 5.78, 40.58], [1.79, 8.49, 38.78], [1.88, 6.3, 38.74], [5.4, 6.29, 38.72], [5.53, 8.18, 38.63], [0.06, 5.52, 37.91], [0.17, 3.64, 37.82], [3.69, 3.59, 37.8], [3.77, 5.78, 37.76], [0.1, 8.49, 35.96], [0.19, 6.3, 35.92], [3.71, 6.29, 35.9], [3.84, 8.18, 35.81], [5.24, 5.52, 35.09], [5.35, 3.64, 35.0], [2.0, 3.59, 34.98], [2.08, 5.78, 34.95], [5.29, 8.46, 33.12], [5.35, 6.27, 33.09], [2.04, 6.27, 33.08], [2.13, 8.16, 32.98], [3.54, 5.49, 32.22], [3.7, 3.6, 32.17], [0.28, 3.57, 32.17], [0.42, 5.77, 32.15], [3.6, 8.43, 30.33], [3.78, 6.27, 30.2], [0.3, 6.26, 30.31], [0.42, 8.14, 30.02], [1.88, 5.46, 29.54], [2.02, 3.54, 29.67], [5.52, 3.63, 29.19], [5.66, 5.74, 29.36], [0.0, 13.76, 47.0], [0.08, 11.71, 47.02], [3.59, 11.75, 46.8], [3.75, 13.48, 47.08], [5.13, 10.82, 46.39], [5.22, 8.92, 46.29], [1.95, 8.9, 46.36], [1.97, 11.08, 46.2], [5.16, 13.82, 44.37], [5.27, 11.64, 44.31], [1.9, 11.66, 44.31], [2.04, 13.53, 44.28], [3.43, 10.86, 43.55], [3.54, 8.97, 43.45], [0.22, 8.93, 43.46], [0.29, 11.13, 43.4], [3.48, 13.84, 41.59], [3.56, 11.65, 41.56], [0.22, 11.65, 41.54], [0.34, 13.53, 41.45], [1.75, 10.88, 40.73], [1.86, 8.99, 40.64], [5.38, 8.95, 40.62], [5.46, 11.13, 40.58], [1.79, 13.84, 38.78], [1.88, 11.65, 38.74], [5.4, 11.65, 38.72], [5.53, 13.53, 38.63], [0.06, 10.88, 37.91], [0.17, 8.99, 37.82], [3.69, 8.95, 37.8], [3.77, 11.13, 37.76], [0.1, 13.84, 35.96], [0.19, 11.65, 35.92], [3.71, 11.65, 35.9], [3.84, 13.53, 35.81], [5.24, 10.88, 35.09], [5.35, 8.99, 35.0], [2.0, 8.95, 34.98], [2.08, 11.13, 34.95], [5.25, 13.83, 33.14], [5.31, 11.63, 33.08], [2.01, 11.65, 33.12], [2.14, 13.54, 33.0], [3.49, 10.85, 32.3], [3.65, 8.98, 32.21], [0.32, 8.98, 32.15], [0.39, 11.14, 32.27], [3.52, 13.81, 30.33], [3.49, 11.63, 30.25], [0.3, 11.65, 30.4], [0.42, 13.53, 30.3], [1.7, 10.82, 29.59], [2.0, 9.07, 29.52], [5.44, 9.2, 29.5], [5.49, 11.22, 29.75], [0.0, 3.05, 47.0], [0.08, 1.0, 47.02], [3.59, 1.04, 46.8], [3.75, 2.77, 47.08], [5.13, 0.11, 46.39], [5.22, 14.27, 46.29], [1.95, 14.26, 46.36], [1.97, 0.37, 46.2], [5.16, 3.11, 44.37], [5.27, 0.93, 44.31], [1.9, 0.95, 44.31], [2.04, 2.82, 44.28], [3.43, 0.15, 43.55], [3.54, 14.32, 43.45], [0.22, 14.28, 43.46], [0.29, 0.42, 43.4], [3.48, 3.13, 41.59], [3.56, 0.94, 41.56], [0.22, 0.94, 41.54], [0.34, 2.82, 41.45], [1.75, 0.17, 40.73], [1.86, 14.35, 40.64], [5.38, 14.3, 40.62], [5.46, 0.43, 40.58], [1.79, 3.13, 38.78], [1.88, 0.94, 38.74], [5.4, 0.94, 38.72], [5.53, 2.82, 38.63], [0.06, 0.17, 37.91], [0.17, 14.35, 37.82], [3.69, 14.3, 37.8], [3.77, 0.43, 37.76], [0.1, 3.13, 35.96], [0.19, 0.94, 35.92], [3.71, 0.94, 35.9], [3.84, 2.82, 35.81], [5.24, 0.17, 35.09], [5.35, 14.35, 35.0], [2.0, 14.3, 34.98], [2.08, 0.43, 34.95], [5.28, 3.11, 33.15], [5.32, 0.91, 33.07], [2.03, 0.95, 33.08], [2.15, 2.84, 32.97], [3.51, 0.17, 32.2], [3.64, 14.35, 32.2], [0.29, 14.34, 32.26], [0.4, 0.45, 32.19], [3.68, 3.02, 30.31], [3.65, 0.81, 30.09], [0.32, 0.85, 30.3], [0.41, 2.76, 30.16], [1.76, 0.11, 29.34], [1.9, 14.36, 29.55], [5.45, 14.17, 29.49], [5.61, 0.24, 29.41]], "largest_force_eV_per_A": 0.031}, "notes_on_the_results": {"warnings": ["The joined cell has rearranged, moving an atom of S in BaS₃ by 1.6 Å, and another search could end elsewhere.", "The crystals have begun to react or mix, and the values include that. These atoms have lost at least half of their shortest bonds to their own crystal, and are bonded to the other: 1 S of BaS₃ (from S to N)."]}, "run_times": ["structure search with the learned potential PET-MAD and D3 (264 atoms): 444 s on 16 vCPUs (Intel Xeon).", "r²SCAN+rVV10 potentials and edges of a bulk crystal in our DFT code, 2 runs (8 atoms): 5 to 10 s each on 16 vCPUs (AMD EPYC, Intel Xeon).", "HSE06 band edges of a bulk crystal in our DFT code, 2 runs (8 atoms): 9 to 15 s each on 16 vCPUs (AMD EPYC, Intel Xeon).", "r²SCAN+rVV10 relaxation of a slab in our DFT code, 3 runs (96 to 264 atoms): 122 to 1,263 s each on 16 vCPUs (Intel Xeon).", "r²SCAN+rVV10 single point of a slab in our DFT code, 3 runs (96 to 264 atoms): 113 to 454 s each on 16 vCPUs (Intel Xeon)."]}